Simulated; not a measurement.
{"property": "how strain changes a point defect's energies", "host": "wurtzite AlN", "formula": "AlN", "defect": "B on a site of Al paired with Hf on a site of Al", "symbol": "B_Al–Hf_Al", "method": "Plane-wave PAW DFT, in a supercell of 300 sites with one k-point at Γ, Gaussian smearing of 0.01 eV and no symmetry, at 0 K and without vibrations, dispersion or spin–orbit coupling. Each charge starts from its own lowest site, structure and spin, which a search of many sites, rebonded shapes and random moves had found in r²SCAN and HSE06, without strain and with an older build. HSE06 relaxed the atoms to 0.005 eV/Å without strain, and to 0.01 at each strain of the series. DD-r²SCAN and r²SCAN each moved the atoms again, without strain. Each method has its own lattice and elastic constants, and its cutoff's middle is 510 eV in HSE06, 570 eV in DD-r²SCAN and 570 eV in r²SCAN. DD-r²SCAN is a dielectric-dependent global hybrid on r²SCAN, whose 23.6% of exact exchange is the inverse of r²SCAN's optical permittivity. G₀W₀ gives only the slope of the host's gap, on r²SCAN's orbitals and lattice and among 6×6×2 k-points, and warned that its gap or screening isn't converged. Each relaxed cell was searched for lower electronic states, with an open shell's net spin held. A strained one starts from the unstrained structure and magnetic order, so another form may come lower under strain. Dipoles come from the stress less the perfect supercell's, averaged over the defect's own symmetry. Charged formation energies have Kumagai and Oba's correction, with r²SCAN's static permittivity and its slope in the strain. Their dipoles take the band edge's own slope, in place of the program's estimated offset.", "known_error": "Against measurements, and as a share of their mean size, HSE06 missed the volumes of 12 dopants in Si, Ge, GaAs and diamond by 20% on average, the pressure shifts of 16 levels in Si, Ge, GaAs and InP by 19%, and the traceless dipoles of 6 defects in Si and diamond by 26%, with every clear sign right. Most of those levels' shifts are largely the band's own. No other host was checked, and so no oxide or nitride.", "definitions": "Strain and stress are positive in tension. The conventional cell's a lies along x and its b in the plane of x and y, and tensors are listed as xx, yy, zz, yz, xz and xy. The elastic dipole is minus the formation energy's slope in the strain, with the atoms' chemical potentials fixed. The relaxation volume is that energy's slope in the pressure, where 1 Å³ is 6.24 meV/GPa. It's the crystal's change of volume at a fixed number of sites. An atom's listed neighbours are only its nearest, and may leave out bonds that are over about a tenth longer. A charged defect's values depend on where its electrons go, and have the Fermi level tied to the valence band's top unless they name the conduction band. Where a strain splits either edge, dipoles and slopes take its mean, while the series takes the highest valence state and the lowest conduction one. Under biaxial strain the crystal is a film on the named plane with a free face, and under uniaxial stress a bar along the named direction with free sides, both by linear elasticity. Slopes are for the printed orientation under each equivalent plane or direction. The series takes at each sign the one that lowers the energy most, as if the defect could turn. Each charge is oriented and turned by itself, so the difference of two charges' printed slopes needn't be a level's. The values hold only for the printed form and its copies under the host's symmetry. Any form on an unlike site or along an unlike bond (basal instead of along c, or the reverse) wasn't strained, though it can lie close in energy and have slopes of the other sign.", "notes": ["At the charge -1: Another spin lay close in the search, so the spin is uncertain.", "By the search it can also take the charge +2, at which it wasn't strained."], "host_crystal": {"space_group": "P6_3mc", "a_b_c_Å": {"HSE06": [3.105, 3.105, 4.968], "DD-r²SCAN": [3.094, 3.094, 4.951], "r²SCAN": [3.107, 3.107, 4.979]}, "volume_per_atom_Å3": {"HSE06": 10.37, "DD-r²SCAN": 10.26, "r²SCAN": 10.41}, "bulk_modulus_GPa": {"HSE06": 212, "DD-r²SCAN": 220, "r²SCAN": 210}, "elastic_constants_in_HSE06_GPa": {"C11": 406, "C12": 140, "C13": 110, "C33": 381, "C44": 123, "C66": 133}, "band_gap_eV": {"HSE06": 5.62, "DD-r²SCAN": 6.79, "r²SCAN": 4.91}, "gap_under_pressure_meV_per_GPa": {"HSE06": 43.7, "DD-r²SCAN": 43.8, "r²SCAN": 42.1, "G₀W₀": 47.5}, "dipole_to_add_per_unit_charge_for_the_conduction_band_in_HSE06_eV": [12.2, 12.2, 4.4, 0.0, 0.0, 0.0]}, "states": [{"charge": 1, "net_spin_μB": 0, "structure_in_HSE06": {"point_group_within_0.1_Å": "1", "in_words": "One Hf has 4 N at 2.01 to 2.05 Å, and lies on a site of Al, which in the perfect crystal has 4 neighbours at a mean 1.89 Å. One B has 4 N at 1.63 to 1.69 Å, and lies on a site of Al, which in the perfect crystal has 4 neighbours at a mean 1.89 Å. The host's other largest moves are N by 0.31 Å.", "nearest_atoms_Å": ["B 1.56 -0.01 0.06", "Hf -1.56 0.01 -0.06", "N 2.89 -0.77 -0.48", "N 1.49 0.00 1.72", "N 0.24 -0.86 -0.53", "N 1.49 1.59 -0.48", "N -1.62 1.94 -0.59", "N -1.62 0.01 1.98", "N -3.28 -0.95 -0.59"]}, "Bader_charges_and_volumes_in_HSE06": "Hf +2.39 e and 11.2 Å³; B +2.17 e and 2.1 Å³; the perfect host's Al +2.48 e and 3.7 Å³; the perfect host's N -2.48 e and 17.0 Å³", "elastic_dipole_eV": {"HSE06": [-4.0, -5.9, -0.9, 0.1, 0.0, 0.1], "DD-r²SCAN": [-3.8, -5.7, -0.6, 0.0, 0.0, 0.1], "r²SCAN": [-3.8, -5.6, -0.2, 0.0, 0.1, 0.1]}, "relaxation_volume_Å3": {"HSE06": -2.6, "DD-r²SCAN": -2.3, "r²SCAN": -2.3}, "relaxation_volume_with_the_Fermi_level_at_the_conduction_band_Å3": {"HSE06": 4.4, "DD-r²SCAN": 4.7, "r²SCAN": 4.4}, "slopes_of_the_formation_energy": {"meV_per_%_of_biaxial_strain": {"(0 0 1)": {"HSE06": 94, "DD-r²SCAN": 91, "r²SCAN": 93}}, "meV_per_%_of_strain_under_uniaxial_stress": {"[1 0 0]": {"HSE06": 21, "DD-r²SCAN": 20, "r²SCAN": 21}, "[1 1 0]": {"HSE06": 39, "DD-r²SCAN": 37, "r²SCAN": 37}, "[0 1 0]": {"HSE06": 41, "DD-r²SCAN": 40, "r²SCAN": 41}}}}, {"charge": 0, "net_spin_μB": 1, "structure_in_HSE06": {"point_group_within_0.04_Å": "1", "in_words": "One Hf has 4 N at 2.06 to 2.10 Å and 2 Al at 2.87 to 2.96 Å, and lies 0.20 Å from a site of Al, which in the perfect crystal has 4 neighbours at a mean 1.89 Å. One B has 4 N at 1.57 to 1.71 Å, and lies on a site of Al, which in the perfect crystal has 4 neighbours at a mean 1.89 Å. The host's other largest moves are N by 0.43 Å. The largest moments, in μB, are 0.40 on Hf.", "nearest_atoms_Å": ["B 0.77 -1.37 0.11", "Hf -0.77 1.37 -0.11", "N 0.85 0.10 -0.45", "N 2.10 -2.16 -0.44", "N 0.72 -1.33 1.77", "N -0.67 -2.11 -0.45", "N -2.53 0.42 -0.59", "N -0.90 3.39 -0.54", "N -0.82 1.40 2.00", "Al 0.75 0.46 -2.37", "Al -0.83 3.22 -2.42"]}, "Bader_charges_and_volumes_in_HSE06": "Hf +2.04 e and 12.7 Å³; B +2.18 e and 2.0 Å³", "elastic_dipole_eV": {"HSE06": [-0.9, 2.4, -7.0, 0.4, 1.6, -1.6], "DD-r²SCAN": [-0.4, 2.8, -7.0, 0.4, 1.8, -1.8], "r²SCAN": [-0.7, 2.5, -6.4, 0.4, 1.7, -1.6]}, "relaxation_volume_Å3": {"HSE06": -1.6, "DD-r²SCAN": -1.4, "r²SCAN": -1.4}, "slopes_of_the_formation_energy": {"meV_per_%_of_biaxial_strain": {"(0 0 1)": {"HSE06": -56, "DD-r²SCAN": -64, "r²SCAN": -53}}, "meV_per_%_of_strain_under_uniaxial_stress": {"[1 0 0]": {"HSE06": 2, "DD-r²SCAN": -2, "r²SCAN": 2}, "[1 1 0]": {"HSE06": -13, "DD-r²SCAN": -13, "r²SCAN": -11}, "[0 1 0]": {"HSE06": -48, "DD-r²SCAN": -53, "r²SCAN": -47}}}}, {"charge": -1, "net_spin_μB": 0, "structure_in_HSE06": {"point_group_within_0.1_Å": "1", "in_words": "One Hf has 4 N at 2.02 to 2.15 Å, 1 B at 2.36 Å and 1 Al at 2.86 Å, and lies 0.15 Å from a site of Al, which in the perfect crystal has 4 neighbours at a mean 1.89 Å. One B has 3 N at 1.64 to 1.65 Å and 1 Hf at 2.36 Å, and lies 0.84 Å from a site of Al, which in the perfect crystal has 4 neighbours at a mean 1.89 Å.", "nearest_atoms_Å": ["B 0.71 -0.93 0.14", "Hf -0.71 0.93 -0.14", "N 2.14 -0.91 -0.66", "N -0.70 -1.06 -0.71", "N 0.71 -1.63 1.64", "N 0.84 2.04 -0.81", "N -0.88 1.01 1.92", "N -2.53 1.91 -0.73", "Al 2.15 0.88 -0.04"]}, "Bader_charges_and_volumes_in_HSE06": "Hf +2.23 e and 11.2 Å³; B +1.06 e and 5.5 Å³", "elastic_dipole_eV": {"HSE06": [8.3, 17.7, -2.4, 5.2, 0.9, -1.5], "DD-r²SCAN": [9.0, 18.5, -2.0, 5.3, 1.0, -1.5], "r²SCAN": [8.2, 17.5, -2.2, 5.2, 1.0, -1.5]}, "relaxation_volume_Å3": {"HSE06": 5.4, "DD-r²SCAN": 5.7, "r²SCAN": 5.5}, "relaxation_volume_with_the_Fermi_level_at_the_conduction_band_Å3": {"HSE06": -1.6, "DD-r²SCAN": -1.4, "r²SCAN": -1.2}, "slopes_of_the_formation_energy": {"meV_per_%_of_biaxial_strain": {"(0 0 1)": {"HSE06": -274, "DD-r²SCAN": -286, "r²SCAN": -269}}, "meV_per_%_of_strain_under_uniaxial_stress": {"[1 0 0]": {"HSE06": -36, "DD-r²SCAN": -40, "r²SCAN": -36}, "[1 1 0]": {"HSE06": -111, "DD-r²SCAN": -115, "r²SCAN": -109}, "[0 1 0]": {"HSE06": -144, "DD-r²SCAN": -150, "r²SCAN": -142}}}}], "levels": [{"transition": "(+1/0)", "above_the_valence_band_eV": {"HSE06": 4.64, "DD-r²SCAN": 5.19, "r²SCAN": 4.07}, "growth_of_its_distance_from_the_valence_band_meV_per_GPa": {"HSE06": 6, "DD-r²SCAN": 6, "r²SCAN": 5}, "growth_of_its_distance_from_the_conduction_band_meV_per_GPa": {"HSE06": 38, "DD-r²SCAN": 38, "r²SCAN": 37}}, {"transition": "(0/-1)", "above_the_valence_band_eV": {"HSE06": 5.07, "DD-r²SCAN": 5.64, "r²SCAN": 4.45}, "growth_of_its_distance_from_the_valence_band_meV_per_GPa": {"HSE06": 44, "DD-r²SCAN": 44, "r²SCAN": 43}, "growth_of_its_distance_from_the_conduction_band_meV_per_GPa": {"HSE06": 0, "DD-r²SCAN": 0, "r²SCAN": -1}}], "agreement_of_the_methods": "Each of the defect's volumes and slopes has 3 methods. Of the 19 that aren't close to zero, they agree on every sign, and their range is a median 6% of the largest size. They agree on the order of the charges' volumes.", "series_in_HSE06": {"hydrostatic_pressure": {"volume_change_%": [-1.5, 0.0, 1.5], "pressure_GPa": [3.27, 0.0, -3.08], "band_gap_eV": [5.761, 5.623, 5.485], "charge_+1": {"change_in_formation_energy_meV": [-51, 0, 50], "the_same_at_the_conduction_band_meV": [87, 0, -87], "mean_distance_from_Hf_to_its_4_nearest_N_Å": [2.027, 2.033, 2.04], "mean_distance_from_B_to_its_4_nearest_N_Å": [1.652, 1.661, 1.67]}, "charge_0": {"change_in_formation_energy_meV": [-33, 0, 31], "mean_distance_from_Hf_to_its_4_nearest_N_Å": [2.075, 2.082, 2.089], "mean_distance_from_B_to_its_4_nearest_N_Å": [1.638, 1.647, 1.656]}, "charge_-1": {"change_in_formation_energy_meV": [105, 0, -109], "mean_distance_from_Hf_to_its_4_nearest_N_Å": [2.072, 2.078, 2.085], "mean_distance_from_B_to_its_3_nearest_N_Å": [1.636, 1.646, 1.657]}, "(+1/0)_above_the_valence_band_eV": [4.656, 4.637, 4.618], "(0/-1)_above_the_valence_band_eV": [5.205, 5.066, 4.926]}, "biaxial_strain_on_(0 0 1)": {"strain_%": [-2.0, -1.0, 0.0, 1.0, 2.0], "stress_GPa": [-10.51, -5.05, 0.0, 4.65, 8.92], "volume_change_per_unit_strain": 1.42, "band_gap_eV": [6.014, 5.84, 5.623, 5.405, 5.189], "rise_of_the_valence_top_beyond_its_mean_slope_meV": [28, -2, 0, -4, -15], "charge_+1": {"change_in_formation_energy_meV": [-186, -103, 0, 84, 152], "the_same_at_the_conduction_band_meV": [205, 115, 0, -133, -282], "mean_distance_from_Hf_to_its_4_nearest_N_Å": [2.017, 2.025, 2.033, 2.043, 2.052], "mean_distance_from_B_to_its_4_nearest_N_Å": [1.645, 1.653, 1.661, 1.669, 1.678]}, "charge_0": {"change_in_formation_energy_meV": [96, 52, 0, -59, -124], "mean_distance_from_Hf_to_its_4_nearest_N_Å": [2.063, 2.073, 2.082, 2.091, 2.1], "mean_distance_from_B_to_its_4_nearest_N_Å": [1.633, 1.64, 1.647, 1.655, 1.664]}, "charge_-1": {"change_in_formation_energy_meV": [474, 265, 0, -279, -568], "mean_distance_from_Hf_to_its_4_nearest_N_Å": [2.061, 2.069, 2.078, 2.087, 2.097], "mean_distance_from_B_to_its_3_nearest_N_Å": [1.633, 1.64, 1.646, 1.653, 1.66]}, "(+1/0)_above_the_valence_band_eV": [4.92, 4.792, 4.637, 4.494, 4.362], "(0/-1)_above_the_valence_band_eV": [5.444, 5.279, 5.066, 4.846, 4.622]}, "uniaxial_stress_along_[1 0 0]_unless_another_is_named": {"strain_%": [-1.0, 0.0, 1.0], "stress_GPa": [-3.53, 0.0, 3.35], "volume_change_per_unit_strain": 0.51, "band_gap_eV": [5.698, 5.623, 5.544], "charge_+1": {"direction": ["[0 1 0]", null, "[1 0 0]"], "change_in_formation_energy_meV": [-44, 0, 18], "the_same_at_the_conduction_band_meV": [32, 0, -61], "mean_distance_from_Hf_to_its_4_nearest_N_Å": [2.03, 2.033, 2.037], "mean_distance_from_B_to_its_4_nearest_N_Å": [1.658, 1.661, 1.663]}, "charge_0": {"direction": ["[1 0 0]", null, "[0 1 0]"], "change_in_formation_energy_meV": [-5, 0, -48], "mean_distance_from_Hf_to_its_4_nearest_N_Å": [2.079, 2.082, 2.087], "mean_distance_from_B_to_its_4_nearest_N_Å": [1.643, 1.647, 1.649]}, "charge_-1": {"direction": ["[1 0 0]", null, "[0 1 0]"], "change_in_formation_energy_meV": [32, 0, -148], "mean_distance_from_Hf_to_its_4_nearest_N_Å": [2.074, 2.078, 2.081], "mean_distance_from_B_to_its_3_nearest_N_Å": [1.64, 1.646, 1.646]}, "(+1/0)_above_the_valence_band_eV": [4.676, 4.637, 4.572], "(0/-1)_above_the_valence_band_eV": [5.103, 5.066, 4.966]}}, "run_times": ["HSE06 relaxation and search for lower states of the perfect supercell, in the DFT code (300 atoms): 30 s on one H100.", "HSE06 relaxation and search for lower states, in the DFT code, 3 runs (300 atoms): 34 to 49 s each on one H100.", "HSE06 relaxations and searches for lower states under strain of the perfect supercell, in the DFT code, 4 runs (300 atoms): 50 to 97 s each on one H200.", "HSE06 relaxations and searches for lower states under strain, in the DFT code, 3 runs (300 atoms): 238 to 340 s each on one H100.", "DD-r²SCAN relaxation and search for lower states of the perfect supercell, in the DFT code (300 atoms): 43 s on one H200.", "DD-r²SCAN relaxation and search for lower states, in the DFT code, 3 runs (300 atoms): 47 to 55 s each on one H100.", "r²SCAN relaxation and search for lower states of the perfect supercell, in the DFT code (300 atoms): 66 s on 16 vCPUs (AMD EPYC).", "r²SCAN relaxation and search for lower states, in the DFT code, 3 runs (300 atoms): 192 to 252 s each on 16 vCPUs (AMD EPYC 9755)."]}